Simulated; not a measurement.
{"series": "Adsorption of ethyl compounds, EtX, on hydroxylated anatase TiO₂(001), with 4.7 terminal OH per nm², beyond DFT", "what_changes": "the head group X", "about": "These values are gathered from the members' own records, and the series may have further members that aren't given here. A pair of members is compared in the methods that have both. The methods disagree on it if two put it in opposite orders, each by more than any stated margin, and it's otherwise too close to tell if one is within that margin. Signs are counted likewise. A percentage is null where the mean size is within the margin. Agreement between methods doesn't show that they're right.", "quantities": [{"quantity": "adsorption energy, in eV", "methods_and_checks": ["Plane-wave PAW DFT, with one adsorbate in a periodic slab's cell. A learned potential proposed the poses, r²SCAN+rVV10 relaxed the best, and the other functionals took its lowest structure, which they relaxed again on metals and left as it was elsewhere, so another form may be lower in them. Each value is for the lowest structure found in which the adsorbate stays whole, counted from the clean slab and the free adsorbate, and is negative for binding. A member that reacted in every start, or in effect in its lowest structure, is missing. Reactions weren't searched for and no barrier was calculated, so a member with no remark on a lower product may be only metastable too. Members can also differ in their cell, as each one's coverage shows, and unlike surfaces in their slab's thickness and in how fully they're ended. The methods beyond DFT are single points on r²SCAN+rVV10's structures. The RPA takes the whole slab and PBEsol's orbitals, and rSE adds renormalised single excitations. A CCSD(T)-corrected value is RPA+rSE's on the slab, or failing that r²SCAN+rVV10's, plus CCSD(T)'s difference from it on a capped cluster."], "members": [{"member": "EtOH", "note": "0.8 per nm²; O bonded to the surface's Ti at 2.16 Å; in r²SCAN+rVV10 its class is unchecked against measurements; in RPA+rSE its class is unchecked against measurements", "RPA+rSE": -0.89, "RPA": -0.74, "r²SCAN+rVV10": -0.87, "rev-vdW-DF2": -0.69, "RPBE-D3": -0.62, "HSE06-D3": -0.84, "ωB97M-V": -0.88}, {"member": "EtSH", "note": "0.8 per nm²; S bonded to the surface's Ti at 2.73 Å; in r²SCAN+rVV10 its class is unchecked against measurements; in RPA+rSE its class is unchecked against measurements", "RPA+rSE": -0.76, "RPA": -0.54, "r²SCAN+rVV10": -0.68, "rev-vdW-DF2": -0.56, "RPBE-D3": -0.56, "HSE06-D3": -0.75, "ωB97M-V": -0.64}], "agreement": {"margin": 0.05, "all methods": {"on_each_member's_sign": {"agree": 2, "disagree": 0}, "on_each_pair's_order": {"agree": 1, "disagree": 0}}, "RPA against RPA+rSE": {"on_each_member's_sign": {"agree": 2, "disagree": 0}, "on_each_pair's_order": {"agree": 1, "disagree": 0}, "mean_difference": 0.185, "mean_absolute_difference_as_percent_of_the_mean_size": 22.4, "mean_absolute_difference_in_changes_between_members_as_percent_of_their_mean_size": 53.8}, "r²SCAN+rVV10 against RPA+rSE": {"on_each_member's_sign": {"agree": 2, "disagree": 0}, "on_each_pair's_order": {"agree": 1, "disagree": 0}, "mean_difference": 0.05, "mean_absolute_difference_as_percent_of_the_mean_size": 6.1, "mean_absolute_difference_in_changes_between_members_as_percent_of_their_mean_size": 46.2}, "rev-vdW-DF2 against RPA+rSE": {"on_each_member's_sign": {"agree": 2, "disagree": 0}, "on_each_pair's_order": {"agree": 1, "disagree": 0}, "mean_difference": 0.2, "mean_absolute_difference_as_percent_of_the_mean_size": 24.2, "mean_absolute_difference_in_changes_between_members_as_percent_of_their_mean_size": 0.0}, "RPBE-D3 against RPA+rSE": {"on_each_member's_sign": {"agree": 2, "disagree": 0}, "on_each_pair's_order": {"agree": 1, "disagree": 0}, "mean_difference": 0.235, "mean_absolute_difference_as_percent_of_the_mean_size": 28.5, "mean_absolute_difference_in_changes_between_members_as_percent_of_their_mean_size": 53.8}, "HSE06-D3 against RPA+rSE": {"on_each_member's_sign": {"agree": 2, "disagree": 0}, "on_each_pair's_order": {"agree": 1, "disagree": 0}, "mean_difference": 0.03, "mean_absolute_difference_as_percent_of_the_mean_size": 3.6, "mean_absolute_difference_in_changes_between_members_as_percent_of_their_mean_size": 30.8}, "ωB97M-V against RPA+rSE": {"on_each_member's_sign": {"agree": 2, "disagree": 0}, "on_each_pair's_order": {"agree": 1, "disagree": 0}, "mean_difference": 0.065, "mean_absolute_difference_as_percent_of_the_mean_size": 7.9, "mean_absolute_difference_in_changes_between_members_as_percent_of_their_mean_size": 84.6}}}]}